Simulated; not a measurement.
{"material": "P6₃/mmc Dy(10-10) on P-3m1 La₂O₃(01-11)", "family": "metals on semiconductors and insulators", "design": {"substrate": "La2O3", "film": "Dy", "fit": 1}, "method": "One abrupt interface between two stoichiometric slabs in vacuum, at 0 K, with the film strained to the substrate. Each crystal was relaxed beforehand in r²SCAN+rVV10 in VASP. The learned potential PET-MAD ranked its faces and endings, and with D3 chose the arrangement, and but for a ferromagnet set the film's thinning and inner displacements and each slab's far face, which DFT holds as they are. r²SCAN+rVV10 in our DFT code (PAW, 480 eV, dipole correction) relaxed up to 6 Å on each side of the interface, and the same atoms of each slab alone, for up to three pairs of endings. The values are those of the pair with the highest work of separation less what its two cuts cost in the potential. Band edges are those of the unstrained bulk crystals in HSE06, plus any spin–orbit shift from r²SCAN in VASP, lined up by the atoms' potentials in each slab's middle, and followed to the interface along any field there.", "check_against_measurements": {"summary": "The barriers were compared with published measurements on 249 pairs, whatever face was measured and with a pair's two barriers related by its measured gap, and were 0.45 eV off for electrons and 0.53 for holes (root mean square), with the largest misses on wide gaps. Their differences between two substrates under one metal beat predicting none, though for electrons only narrowly without the gaps of over 5 eV, but those between two metals on one substrate didn't: they were 0.44 eV off against 0.38, though 70% of those measured at 0.2 eV or more had the right sign. The works were compared with those of 62 pairs, mostly from liquid drops on ceramics or glass and then raised by 28% (the median by which the solid metals' calculated surface energies exceed their liquids' measured surface tensions), and were 0.76 J/m² too high on average, most of all on nitrides, SiC and diamond, and their differences were worse than predicting none (1.04 against 0.54 J/m²). The dipole is unchecked. Where two metals' barriers were calculated to differ by 0.65 eV or more, the measured difference was typically a third of that, so a ranking of metals is the calculation's, and may not hold in real contacts. The 25 electron barriers that were calculated at 0.6 eV or less, with 1.5 eV or more for holes, were 0.5 eV too low on average. About a fifth of the library was added after this comparison: most of its magnets, ordered alloys and semimetals, every crystal of over 24 atoms, and those with Pr, Nd or a noble gas. Eleven electron barriers with those metals, seven of them Cr's, were then 0.77 eV off, or 0.43 without Cr on BN, which was 2.2 eV too low. Three more were stopped unfinished.", "properties": {"electron barrier": {"bar": "missed, with an error in a change of substrate of 0.63 eV, against a bar of 0.40 and 1.31 for predicting no change", "least_change_taken_as_resolved": "0.65 eV"}, "hole barrier": {"bar": "missed, with an error in a change of substrate of 0.80 eV, against a bar of 0.40 and 1.71 for predicting no change", "least_change_taken_as_resolved": "0.8 eV"}}, "failed": {"a barrier's change between two metals on one substrate": "an error of 0.44 eV, against a bar of 0.40 and 0.38 for predicting no change", "work of separation": "an error in a change of 1.04 J/m², against a bar of 0.45 and 0.54 for predicting no change"}}, "known_limit": "Against measurements of liquid metals on crystals with a gap, this method's works of separation did worse than predicting no change. They are those of ideal, clean faces, and can be many times the measured ones, above all on diamond, SiC and nitrides. Where our DFT code holds a lanthanide's 4f shell in the core, it uses pslibrary's PAW files with an added f projector. That projector was set by agreement with VASP, so a repeat in VASP isn't wholly independent.", "warnings": ["The 4f electrons of Dy are held in the core, as for a trivalent atom.", "Nothing tests whether the two crystals would react, or whether this interface could be grown. Other faces, endings or oxygen contents can give very different values."], "substrate": {"formula": "La2O3", "space_group": "P-3m1", "lattice_lengths_A": [3.924, 3.924, 6.077], "face": "(01-11)", "cells_in_the_ending": 1, "outer_planes_before_relaxing": "O, LaO at 0.8 Å, La at 1.2 Å, O at 1.9 Å", "hse06_gap_eV": 5.27, "spin_orbit_coupling_included": true, "bare_ionisation_energy_eV": 5.92, "bare_electron_affinity_eV": 0.65}, "film": {"formula": "Dy", "space_group": "P6_3/mmc", "lattice_lengths_A": [3.62, 3.62, 5.563], "face": "(10-10)", "cells_in_the_ending": 1, "outer_planes_before_relaxing": "Dy, Dy at 1.0 Å", "bare_work_function_eV": 3.46}, "fit": "4 cells of Dy(10-10) on 3 of La₂O₃(01-11), with [1-210] along [1-213], in 82.0 Å² and 137 atoms; the film is strained by +3.0% and −1.2% in the plane and −0.6% along its normal", "values": {"electron_barrier_eV": 0.97, "hole_barrier_eV": 4.31, "work_of_separation_J_per_m2": 1.4, "shortest_distance_across_A": 2.16, "interface_dipole_eV": 1.85}, "standard_errors": {}, "definitions": {"electron_barrier_eV": "The substrate's conduction edge less the Fermi level.", "hole_barrier_eV": "The Fermi level less the substrate's valence edge.", "work_of_separation_J_per_m2": "The energy to part the interface into two relaxed slabs, with the film still strained.", "shortest_distance_across_A": "The shortest distance between an atom of the substrate and one of the film.", "interface_dipole_eV": "How far joining raises the film's levels against the substrate's, from where a common vacuum level puts them."}, "search": ["the learned potential PET-MAD, with D3's dispersion, relaxed 32 placings, and has a work of separation of 1.47 J/m² for this one", "La₂O₃ ends, before relaxing and in one cell of its face, in O, LaO at 0.8 Å, La at 1.2 Å, O at 1.9 Å", "Dy ends, before relaxing and in one cell of its face, in Dy, Dy at 1.0 Å", "the potential has no spin, and was given Y in place of Dy"], "other_endings": [], "bonding": "shortest distance across 2.16 Å (Dy–O, the film's atom first); contacts within 1.17 times their covalent radii and 0.7 Å of both atoms' shortest: Dy–O 6.1 per nm² at 2.16–2.31 Å, Dy–La 2.4 per nm² at 3.93–4.30 Å", "structure": {"cell_A": [[-1.962, 6.963, 0.0], [-11.772, 0.0, 0.0], [0.0, 0.0, 46.08]], "symbols": "O La O La O O La O La O O La O La O O La O La O O La O La O O La O La O O La O La O O La O La O O La O La O O La O La O O La O La O O La O La O O La O La O O La O La O O La O La O O La O La O O La O La O O La O La O O La O La O O La O La O O La O La O Dy Dy Dy Dy Dy Dy Dy Dy Dy Dy Dy Dy Dy Dy Dy Dy Dy Dy Dy Dy Dy Dy Dy Dy Dy Dy Dy Dy Dy Dy Dy Dy", "substrate_atoms": 105, "positions_from_the_learned_potential_A": [[-5.89, 5.97, 7.09], [-3.93, 4.84, 7.68], [-5.88, 2.83, 8.1], [-3.93, 1.05, 8.24], [-7.85, 6.9, 8.88], [-3.92, 4.35, 9.95], [-5.89, 3.18, 10.58], [-3.93, 1.31, 10.78], [-3.92, 6.43, 11.17], [-5.88, 5.31, 11.81], [-5.89, 2.65, 12.9], [-3.92, 1.53, 13.57], [-3.92, 6.63, 13.83], [-5.89, 4.78, 14.09], [-3.92, 3.65, 14.76], [-3.92, 0.99, 15.87], [-3.92, 6.83, 16.54], [-5.89, 4.98, 16.8], [-3.92, 3.12, 17.06], [-5.89, 1.99, 17.73], [-3.92, 6.3, 18.83], [-5.89, 5.17, 19.5], [-3.92, 3.32, 19.76], [-5.89, 1.46, 20.02], [-3.92, 0.34, 20.69], [-5.85, 4.66, 21.84], [-3.92, 3.53, 22.51], [-5.85, 1.67, 22.85], [-5.87, 6.78, 22.95], [-3.92, 5.69, 23.81], [-3.92, 2.97, 24.88], [-5.94, 1.8, 25.37], [-9.8, 6.94, 25.42], [-3.94, 5.08, 26.06], [-5.95, 3.86, 26.66], [-1.96, 5.97, 7.09], [-11.78, 4.84, 7.68], [-1.96, 2.83, 8.1], [-11.77, 1.05, 8.24], [-3.92, 6.9, 8.88], [-11.77, 4.35, 9.95], [-1.96, 3.18, 10.58], [-11.77, 1.31, 10.78], [-11.77, 6.43, 11.17], [-1.96, 5.31, 11.81], [-1.96, 2.65, 12.9], [-11.77, 1.53, 13.57], [-11.77, 6.63, 13.83], [-1.96, 4.78, 14.09], [-11.77, 3.65, 14.76], [-11.77, 0.99, 15.87], [-11.77, 6.83, 16.54], [-1.96, 4.98, 16.8], [-11.77, 3.12, 17.06], [-1.96, 1.99, 17.73], [-11.77, 6.3, 18.83], [-1.96, 5.17, 19.5], [-11.77, 3.32, 19.76], [-1.96, 1.46, 20.02], [-11.77, 0.34, 20.69], [-1.99, 4.67, 21.85], [-11.79, 3.52, 22.46], [-1.95, 1.68, 22.9], [-1.98, 6.8, 22.94], [-11.83, 5.67, 23.68], [-11.69, 3.05, 24.82], [-1.91, 1.99, 25.52], [-6.13, 6.89, 26.03], [-11.55, 5.2, 25.9], [-1.82, 4.14, 26.6], [-9.81, 5.97, 7.09], [-7.85, 4.84, 7.68], [-9.81, 2.83, 8.1], [-7.85, 1.05, 8.24], [-11.77, 6.9, 8.88], [-7.85, 4.35, 9.95], [-9.81, 3.18, 10.58], [-7.85, 1.31, 10.78], [-7.85, 6.43, 11.17], [-9.81, 5.31, 11.81], [-9.81, 2.65, 12.9], [-7.85, 1.53, 13.57], [-7.85, 6.63, 13.83], [-9.81, 4.78, 14.09], [-7.85, 3.65, 14.76], [-7.85, 0.99, 15.87], [-7.85, 6.83, 16.54], [-9.81, 4.98, 16.8], [-7.85, 3.12, 17.06], [-9.81, 1.99, 17.73], [-7.85, 6.3, 18.83], [-9.81, 5.17, 19.5], [-7.85, 3.32, 19.76], [-9.81, 1.46, 20.02], [-7.85, 0.34, 20.69], [-9.82, 4.63, 21.84], [-7.84, 3.52, 22.4], [-9.85, 1.64, 22.82], [-9.83, 6.76, 22.95], [-7.81, 5.63, 23.6], [-7.88, 2.99, 24.74], [-9.78, 1.85, 25.44], [-11.83, 0.34, 26.11], [-7.9, 5.07, 25.84], [-9.74, 3.9, 26.84], [-3.44, 3.76, 38.99], [-5.64, 1.14, 37.9], [-2.95, 2.02, 35.92], [-6.14, 2.89, 34.85], [-3.44, 3.76, 32.8], [-6.8, 4.72, 31.56], [-2.92, 1.97, 29.99], [-5.95, 3.17, 28.69], [-2.46, 0.27, 38.99], [-6.62, 4.63, 37.9], [-3.93, 5.5, 35.92], [-7.12, 6.37, 34.85], [-2.46, 0.28, 32.86], [-5.68, 1.17, 31.66], [-3.95, 5.53, 30.07], [-6.41, 6.85, 28.24], [-8.83, 2.02, 38.99], [-13.0, 6.37, 37.9], [-8.34, 0.28, 35.92], [-11.53, 1.15, 34.85], [-8.8, 2.0, 32.61], [-11.95, 2.82, 31.64], [-8.19, 0.22, 29.39], [-11.78, 0.7, 28.32], [-9.81, 5.5, 38.99], [-12.02, 2.89, 37.9], [-9.32, 3.76, 35.92], [-12.51, 4.63, 34.85], [-9.85, 5.51, 32.66], [-12.92, 6.38, 31.63], [-9.52, 3.59, 29.02], [-1.27, 4.29, 28.71]], "relaxed_positions_A": [[-5.89, 5.97, 7.09], [-3.93, 4.84, 7.68], [-5.88, 2.83, 8.1], [-3.93, 1.05, 8.24], [-7.85, 6.9, 8.88], [-3.92, 4.35, 9.95], [-5.89, 3.18, 10.58], [-3.93, 1.31, 10.78], [-3.92, 6.43, 11.17], [-5.88, 5.31, 11.81], [-5.89, 2.65, 12.9], [-3.92, 1.53, 13.57], [-3.92, 6.63, 13.83], [-5.89, 4.78, 14.09], [-3.92, 3.65, 14.76], [-3.92, 0.99, 15.87], [-3.92, 6.83, 16.54], [-5.89, 4.98, 16.8], [-3.92, 3.12, 17.06], [-5.89, 1.99, 17.73], [-3.92, 6.3, 18.83], [-5.89, 5.17, 19.5], [-3.92, 3.32, 19.76], [-5.89, 1.46, 20.02], [-3.92, 0.34, 20.69], [-5.83, 4.64, 21.82], [-3.9, 3.52, 22.57], [-5.83, 1.67, 22.82], [-5.85, 6.78, 22.98], [-3.93, 5.7, 23.84], [-3.86, 2.93, 24.87], [-5.91, 1.82, 25.43], [-9.8, 6.89, 25.37], [-3.89, 5.07, 26.14], [-5.95, 3.91, 26.67], [-1.96, 5.97, 7.09], [-11.78, 4.84, 7.68], [-1.96, 2.83, 8.1], [-11.77, 1.05, 8.24], [-3.92, 6.9, 8.88], [-11.77, 4.35, 9.95], [-1.96, 3.18, 10.58], [-11.77, 1.31, 10.78], [-11.77, 6.43, 11.17], [-1.96, 5.31, 11.81], [-1.96, 2.65, 12.9], [-11.77, 1.53, 13.57], [-11.77, 6.63, 13.83], [-1.96, 4.78, 14.09], [-11.77, 3.65, 14.76], [-11.77, 0.99, 15.87], [-11.77, 6.83, 16.54], [-1.96, 4.98, 16.8], [-11.77, 3.12, 17.06], [-1.96, 1.99, 17.73], [-11.77, 6.3, 18.83], [-1.96, 5.17, 19.5], [-11.77, 3.32, 19.76], [-1.96, 1.46, 20.02], [-11.77, 0.34, 20.69], [-2.0, 4.67, 21.83], [-11.8, 3.5, 22.51], [-1.96, 1.65, 22.68], [-1.98, 6.83, 22.97], [-11.85, 5.65, 23.66], [-11.69, 2.94, 24.82], [-1.91, 1.95, 25.75], [-6.19, 6.93, 26.02], [-11.54, 5.18, 25.91], [-1.77, 4.12, 26.66], [-9.81, 5.97, 7.09], [-7.85, 4.84, 7.68], [-9.81, 2.83, 8.1], [-7.85, 1.05, 8.24], [-11.77, 6.9, 8.88], [-7.85, 4.35, 9.95], [-9.81, 3.18, 10.58], [-7.85, 1.31, 10.78], [-7.85, 6.43, 11.17], [-9.81, 5.31, 11.81], [-9.81, 2.65, 12.9], [-7.85, 1.53, 13.57], [-7.85, 6.63, 13.83], [-9.81, 4.78, 14.09], [-7.85, 3.65, 14.76], [-7.85, 0.99, 15.87], [-7.85, 6.83, 16.54], [-9.81, 4.98, 16.8], [-7.85, 3.12, 17.06], [-9.81, 1.99, 17.73], [-7.85, 6.3, 18.83], [-9.81, 5.17, 19.5], [-7.85, 3.32, 19.76], [-9.81, 1.46, 20.02], [-7.85, 0.34, 20.69], [-9.83, 4.61, 21.81], [-7.85, 3.51, 22.44], [-9.85, 1.62, 22.67], [-9.84, 6.77, 22.98], [-7.8, 5.61, 23.59], [-7.9, 2.95, 24.73], [-9.77, 1.81, 25.62], [-11.8, 0.27, 26.15], [-7.9, 5.08, 25.85], [-9.74, 3.9, 26.86], [-3.46, 3.76, 38.9], [-5.67, 1.14, 37.81], [-2.97, 2.02, 35.84], [-6.16, 2.89, 34.76], [-3.47, 3.75, 32.72], [-6.84, 4.74, 31.51], [-2.95, 1.98, 29.92], [-5.95, 3.17, 28.71], [-2.48, 0.27, 38.9], [-6.65, 4.63, 37.81], [-3.95, 5.5, 35.84], [-7.14, 6.37, 34.76], [-2.46, 0.29, 32.79], [-5.69, 1.19, 31.67], [-3.97, 5.53, 30.04], [-6.48, 6.84, 28.29], [-8.86, 2.02, 38.9], [-13.03, 6.37, 37.81], [-8.37, 0.28, 35.84], [-11.56, 1.15, 34.76], [-8.82, 2.0, 32.52], [-11.94, 2.77, 31.63], [-8.21, 0.22, 29.41], [-11.68, 0.62, 28.43], [-9.84, 5.5, 38.9], [-12.05, 2.89, 37.81], [-9.35, 3.76, 35.84], [-12.54, 4.63, 34.76], [-9.85, 5.5, 32.62], [-12.92, 6.36, 31.67], [-9.55, 3.56, 29.01], [-1.24, 4.31, 28.79]], "largest_force_eV_per_A": 0.018}, "run_times": ["structure search with the learned potential PET-MAD and D3 (137 atoms): 225 s on 16 vCPUs (AMD EPYC).", "r²SCAN+rVV10 potentials and edges of a bulk crystal in our DFT code (5 atoms): 6 s on 16 vCPUs (AMD EPYC).", "HSE06 band edges of a bulk crystal in our DFT code (5 atoms): 7 s on 16 vCPUs (AMD EPYC).", "r²SCAN+rVV10 relaxation of a slab in our DFT code, 3 runs (32 to 137 atoms): 41 to 706 s each on 16 vCPUs (AMD EPYC, Intel Xeon).", "r²SCAN+rVV10 single point of a slab in our DFT code (137 atoms): 385 s on 60 vCPUs (AMD EPYC).", "r²SCAN+rVV10 single point of a slab in our DFT code, 2 runs (32 to 105 atoms): 38 to 87 s each on 16 vCPUs (AMD EPYC)."]}